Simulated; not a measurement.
{"material": "P2₁/c Ag₂SiS₃(001) on Pbcn AlTaO₄(010)", "family": "junctions of semiconductors and insulators", "design": {"substrate": "AlTaO4", "film": "Ag2SiS3", "fit": 1}, "method": "One abrupt interface between two stoichiometric slabs in vacuum, at 0 K, with the film strained to the substrate. Indices are on the axes of each space group's standard setting. Each crystal was relaxed beforehand in r²SCAN+rVV10 in VASP. The learned potential PET-MAD ranked its faces and endings, and with D3 chose the arrangement, and but for magnetic metals and some other magnets set the film's thinning and inner displacements and each slab's far face, which DFT holds as they are. r²SCAN+rVV10 in our DFT code (PAW, 480 eV, dipole correction) relaxed up to 6 Å on each side of the interface, and the same atoms of each slab alone, for up to three pairs of endings. The values are those of the pair with the highest work of separation less the cost of its two cuts, which is the potential's less what the bare slabs gain in DFT. Band edges are those of the unstrained bulk crystals in HSE06, plus any spin–orbit shift from r²SCAN in VASP, lined up by the atoms' potentials in each slab's middle, and followed to the interface along any field there.", "check_against_measurements": {"summary": "The valence offsets were compared with published measurements on 103 pairs, whatever face was measured, and the conduction offsets on 40, many of them derived from measured gaps. They were 0.91 and 0.93 eV off (root mean square). Half of the valence offsets were within 0.38 eV, but 19 missed by over 1 eV, and the worst by 3.9 eV. Sorted afterwards, those with a face that is said to be made neutral by a partly filled plane, or with a warning of a field, did no better than predicting no change, and those with a gap of over 6 eV were about 1.2 eV off. The work and the dipole are unchecked. About a fifth of the library was added after this comparison: most of its magnets, ordered alloys and semimetals, every crystal of over 24 atoms, and those with Pr, Nd or a noble gas.", "properties": {"valence offset": {"bar": "missed, with a mean error in a change of 0.92 eV, against a bar of 0.35 and 1.76 for predicting no change", "least_change_taken_as_resolved": "0.95 eV"}, "conduction offset": {"bar": "missed, with a mean error in a change of 0.70 eV, against a bar of 0.35 and 1.42 for predicting no change", "least_change_taken_as_resolved": "0.95 eV"}}}, "warnings": ["Nothing tests how far the two crystals would react in time, or whether this interface could be grown. Other faces, endings or oxygen contents can give very different values."], "caution": "Some of these results are doubtful; see the notes after them.", "substrate": {"formula": "AlTaO4", "space_group": "Pbcn", "lattice_lengths_A": [4.462, 11.259, 4.749], "face": "(010)", "cells_in_the_ending": 1, "outer_planes_before_relaxing": "AlO₂, TaO₂ at 1.4 Å, TaO₂ at 2.9 Å", "on_the_relaxed_bare_face": "each element's outermost atom lies at a depth of 0.0 Å for O, 0.4 Å for Al and 1.2 Å for Ta", "hse06_gap_eV": 4.98, "r2scan_rvv10_gap_without_spin_orbit_coupling_eV": 3.94, "spin_orbit_coupling_included": true, "bare_ionisation_energy_eV": 7.74, "bare_electron_affinity_eV": 2.75}, "film": {"formula": "Ag2SiS3", "space_group": "P2_1/c", "lattice_lengths_A": [6.587, 6.612, 13.043], "face": "(001)", "cells_in_the_ending": 1, "outer_planes_before_relaxing": "Ag, S₂ at 1.2 Å, Ag at 1.7 Å, Si₂S at 2.8 Å (the cut goes through a plane of Ag₂, and leaves it partly filled, with Ag)", "on_the_relaxed_bare_face": "each element's outermost atom lies at a depth of 0.0 Å for Ag, 0.2 Å for S and 2.0 Å for Si", "note": "The lattice lengths are the unstrained crystal's, and the bare levels the strained film's.", "hse06_gap_eV": 2.51, "r2scan_rvv10_gap_without_spin_orbit_coupling_eV": 1.82, "spin_orbit_coupling_included": true, "bare_ionisation_energy_eV": 6.1, "bare_electron_affinity_eV": 3.59}, "fit": "1 cell of Ag₂SiS₃(001) on 2 of AlTaO₄(010), with [100] along [10-1], in 42.4 Å² and 144 atoms; the film is strained by +1.8% and −4.4% in the plane and +1.9% along its normal", "values": {"valence_offset_eV": 1.28, "conduction_offset_eV": -1.2, "work_of_separation_J_per_m2": 0.63, "shortest_distance_across_A": 2.3, "interface_dipole_eV": -0.36, "alignment": "straddling (type I), with the lower conduction edge in Ag₂SiS₃ and the higher valence edge in Ag₂SiS₃"}, "standard_errors": {"valence_offset_eV": 0.05, "conduction_offset_eV": 0.05, "interface_dipole_eV": 0.05}, "definitions": {"valence_offset_eV": "The film's valence edge less the substrate's.", "conduction_offset_eV": "The film's conduction edge less the substrate's.", "work_of_separation_J_per_m2": "The energy to part the interface into two relaxed slabs, with the film still strained.", "shortest_distance_across_A": "The shortest distance between an atom of the substrate and one of the film.", "interface_dipole_eV": "How far joining raises the film's levels against the substrate's, from where a common vacuum level puts them.", "standard_errors": "Rough allowances for tied endings, a field in a slab, charge in r²SCAN's bands or a semimetal's gap on the k-mesh. They aren't statistical, and leave out the method's own error."}, "search": ["the learned potential PET-MAD, with D3's dispersion, relaxed 32 placings of 2 pairs of endings, and has a work of separation of 0.67 J/m² for this one", "AlTaO₄ ends, before relaxing and in one cell of its face, in AlO₂, TaO₂ at 1.4 Å, TaO₂ at 2.9 Å", "Ag₂SiS₃ ends, before relaxing and in one cell of its face, in Ag, S₂ at 1.2 Å, Ag at 1.7 Å, Si₂S at 2.8 Å (the cut goes through a plane of Ag₂, and leaves it partly filled, with Ag)"], "other_endings": ["in the same DFT with Ag₂SiS₃ ending in Ag, S₂ at 1.1 Å, Ag at 1.6 Å, Si₂S at 2.8 Å (the cut goes through a plane of Ag₂, and leaves it partly filled, with Ag), which ranks 0.00 J/m² behind: valence offset +1.37 eV, conduction offset −1.10 eV, dipole −0.25 eV and work of separation 0.64 J/m², with a bare ionisation energy of 6.12 eV for Ag₂SiS₃ and Ag–O nearest across (its joined cell's furthest atom, of Ag, moved 0.78 Å)", "another pair of endings ties with the first, in this ranking or in the potential's alone, so its values could have come first"], "bonding": "shortest distance across 2.30 Å (Ag–O, the film's atom first); contacts within 1.17 times their covalent radii and 0.7 Å of both atoms' shortest: Ag–O 2.4 per nm² at 2.30 Å, S–Al 4.7 per nm² at 2.53–2.60 Å", "structure": {"cell_A": [[4.462, 4.749, 0.0], [-4.462, 4.749, 0.0], [0.0, 0.0, 60.48]], "symbols": "O O Al Ta O O O O Ta Al O O O O Al Ta O O O O Ta Al O O O O Al Ta O O O O Ta Al O O O O Al Ta O O O O Ta Al O O O O Al Ta O O O O Ta Al O O O O Al Ta O O O O Ta Al O O O O Al Ta O O O O Ta Al O O O O Al Ta O O O O Ta Al O O Ag S S Ag S Si Si S Ag S S Ag Ag S S Ag S Si Si S Ag S S Ag Ag S S Ag S Si Si S Ag S S Ag Ag S S Ag S Si Si S Ag S S Ag", "substrate_atoms": 96, "positions_from_the_learned_potential_A": [[1.18, 4.62, 7.74], [-1.18, 7.25, 7.74], [0.0, 1.19, 8.1], [2.23, 3.56, 8.92], [0.96, 2.09, 9.28], [-0.96, 5.04, 9.28], [1.24, 4.4, 10.66], [-1.24, 7.47, 10.66], [-0.0, 1.19, 10.96], [2.23, 3.56, 12.03], [1.19, 2.02, 12.17], [-1.19, 5.1, 12.17], [-1.19, 7.49, 13.45], [1.19, 4.39, 13.45], [-2.23, 5.94, 13.53], [-0.0, 3.56, 14.7], [-1.22, 5.14, 14.91], [1.22, 1.99, 14.91], [-1.01, 7.51, 16.32], [1.01, 4.36, 16.32], [-2.23, 5.94, 16.54], [-0.0, 3.56, 17.7], [-1.04, 5.11, 17.79], [1.04, 2.01, 17.79], [1.04, 4.39, 19.08], [-1.04, 7.49, 19.08], [0.0, 1.19, 19.16], [2.23, 3.56, 20.33], [1.01, 1.99, 20.54], [-1.01, 5.14, 20.54], [1.22, 4.36, 21.95], [-1.22, 7.51, 21.95], [0.0, 1.19, 22.17], [2.23, 3.56, 23.33], [1.19, 2.01, 23.42], [-1.19, 5.11, 23.42], [-1.19, 7.49, 24.71], [1.19, 4.38, 24.71], [-2.23, 5.94, 24.81], [-0.0, 3.56, 25.93], [-1.24, 5.1, 26.18], [1.24, 2.01, 26.19], [-0.96, 7.43, 27.6], [0.96, 4.45, 27.6], [-2.24, 5.92, 27.87], [0.06, 3.57, 28.86], [-1.18, 4.91, 29.1], [1.22, 2.19, 29.06], [-3.28, 4.62, 7.74], [-1.18, 2.5, 7.74], [0.0, 5.94, 8.1], [-2.23, 3.56, 8.92], [0.96, 6.83, 9.28], [3.5, 5.04, 9.28], [-3.22, 4.4, 10.66], [-1.24, 2.72, 10.66], [-0.0, 5.94, 10.96], [-2.23, 3.56, 12.03], [1.19, 6.77, 12.17], [3.27, 5.1, 12.17], [-1.19, 2.74, 13.45], [-3.27, 4.39, 13.45], [2.23, 5.94, 13.53], [-0.0, 8.31, 14.7], [3.24, 5.14, 14.91], [1.22, 6.74, 14.91], [-1.01, 2.76, 16.32], [-3.45, 4.36, 16.32], [2.23, 5.94, 16.54], [-0.0, 8.31, 17.7], [3.42, 5.11, 17.79], [1.04, 6.76, 17.79], [-3.42, 4.39, 19.08], [-1.04, 2.74, 19.08], [0.0, 5.94, 19.16], [-2.23, 3.56, 20.33], [1.01, 6.74, 20.54], [3.45, 5.14, 20.54], [-3.24, 4.36, 21.95], [-1.22, 2.76, 21.95], [0.0, 5.94, 22.17], [-2.23, 3.56, 23.33], [1.19, 6.76, 23.42], [3.27, 5.11, 23.42], [-1.19, 2.74, 24.71], [-3.27, 4.38, 24.71], [2.23, 5.94, 24.81], [-0.01, 8.33, 25.94], [3.24, 5.12, 26.18], [1.24, 6.77, 26.18], [-0.94, 2.71, 27.62], [-3.53, 4.43, 27.63], [2.21, 5.98, 27.86], [-0.06, 8.3, 28.87], [3.25, 4.96, 29.07], [1.19, 6.98, 29.1], [1.5, 2.79, 52.74], [1.44, 5.17, 52.67], [-2.66, 5.15, 52.47], [-0.56, 6.29, 51.62], [-0.73, 2.24, 50.97], [2.35, 5.33, 50.79], [-3.74, 5.38, 50.69], [-0.67, 8.5, 50.39], [-0.77, 4.15, 49.4], [1.24, 5.6, 49.03], [-2.7, 5.66, 48.89], [1.4, 7.93, 47.84], [1.47, 3.25, 47.81], [-0.82, 2.92, 46.6], [-0.81, 8.12, 46.55], [0.39, 0.77, 46.15], [1.04, 5.51, 45.13], [-0.56, 4.06, 44.85], [-0.54, 6.97, 44.82], [-2.13, 5.52, 44.55], [2.98, 5.51, 43.53], [-0.29, 2.91, 43.12], [-0.28, 8.11, 43.07], [1.9, 3.03, 41.87], [-2.5, 3.1, 41.84], [1.61, 5.4, 40.77], [-2.36, 5.42, 40.71], [-0.35, 6.86, 40.19], [-0.38, 2.56, 39.27], [2.66, 5.7, 38.99], [-3.43, 5.68, 38.94], [-0.39, 8.82, 38.65], [-0.42, 4.53, 37.75], [1.59, 5.96, 37.21], [-2.38, 5.98, 37.16], [-2.73, 3.53, 36.1], [1.8, 3.61, 36.06], [-0.48, 3.29, 34.81], [-0.48, 8.44, 34.8], [0.66, 1.12, 34.47], [1.37, 5.9, 33.26], [-0.21, 4.43, 33.07], [-0.25, 7.31, 33.06], [-1.85, 5.86, 32.86], [3.04, 6.01, 31.37], [0.18, 3.21, 31.4], [-0.23, 8.52, 31.36], [-2.31, 4.02, 30.88]], "relaxed_positions_A": [[1.18, 4.62, 7.74], [-1.18, 7.25, 7.74], [0.0, 1.19, 8.1], [2.23, 3.56, 8.92], [0.96, 2.09, 9.28], [-0.96, 5.04, 9.28], [1.24, 4.4, 10.66], [-1.24, 7.47, 10.66], [-0.0, 1.19, 10.96], [2.23, 3.56, 12.03], [1.19, 2.02, 12.17], [-1.19, 5.1, 12.17], [-1.19, 7.49, 13.45], [1.19, 4.39, 13.45], [-2.23, 5.94, 13.53], [0.0, 3.56, 14.7], [-1.22, 5.14, 14.91], [1.22, 1.99, 14.91], [-1.01, 7.51, 16.32], [1.01, 4.36, 16.32], [-2.23, 5.94, 16.54], [0.0, 3.56, 17.7], [-1.04, 5.11, 17.79], [1.04, 2.01, 17.79], [1.04, 4.39, 19.08], [-1.04, 7.49, 19.08], [0.0, 1.19, 19.16], [2.23, 3.56, 20.33], [1.01, 1.99, 20.54], [-1.01, 5.14, 20.54], [1.22, 4.36, 21.95], [-1.22, 7.51, 21.95], [0.0, 1.19, 22.17], [2.23, 3.56, 23.33], [1.19, 2.01, 23.42], [-1.19, 5.11, 23.42], [-1.19, 7.48, 24.7], [1.19, 4.39, 24.7], [-2.23, 5.93, 24.82], [0.0, 3.56, 25.93], [-1.24, 5.1, 26.18], [1.23, 2.0, 26.18], [-0.96, 7.43, 27.59], [0.96, 4.45, 27.58], [-2.24, 5.92, 27.87], [0.06, 3.58, 28.85], [-1.17, 4.91, 29.1], [1.21, 2.19, 29.04], [-3.28, 4.62, 7.74], [-1.18, 2.5, 7.74], [0.0, 5.94, 8.1], [-2.23, 3.56, 8.92], [0.96, 6.83, 9.28], [3.5, 5.04, 9.28], [-3.22, 4.4, 10.66], [-1.24, 2.72, 10.66], [-0.0, 5.94, 10.96], [-2.23, 3.56, 12.03], [1.19, 6.77, 12.17], [3.27, 5.1, 12.17], [-1.19, 2.74, 13.45], [-3.27, 4.39, 13.45], [2.23, 5.94, 13.53], [0.0, 8.31, 14.7], [3.24, 5.14, 14.91], [1.22, 6.74, 14.91], [-1.01, 2.76, 16.32], [-3.45, 4.36, 16.32], [2.23, 5.94, 16.54], [0.0, 8.31, 17.7], [3.42, 5.11, 17.79], [1.04, 6.76, 17.79], [-3.42, 4.39, 19.08], [-1.04, 2.74, 19.08], [0.0, 5.94, 19.16], [-2.23, 3.56, 20.33], [1.01, 6.74, 20.54], [3.45, 5.14, 20.54], [-3.24, 4.36, 21.95], [-1.22, 2.76, 21.95], [0.0, 5.94, 22.17], [-2.23, 3.56, 23.33], [1.19, 6.76, 23.42], [3.27, 5.11, 23.42], [-1.19, 2.74, 24.7], [-3.28, 4.39, 24.7], [2.23, 5.94, 24.82], [-0.01, 8.33, 25.93], [3.24, 5.12, 26.18], [1.24, 6.77, 26.18], [-0.94, 2.71, 27.61], [-3.53, 4.42, 27.62], [2.22, 5.98, 27.87], [-0.06, 8.29, 28.86], [3.25, 4.95, 29.06], [1.18, 6.97, 29.09], [1.48, 2.8, 52.75], [1.42, 5.18, 52.68], [-2.69, 5.15, 52.48], [-0.59, 6.29, 51.63], [-0.75, 2.24, 50.98], [2.32, 5.33, 50.8], [-3.76, 5.38, 50.7], [-0.69, 8.5, 50.41], [-0.8, 4.15, 49.41], [1.22, 5.61, 49.04], [-2.73, 5.66, 48.9], [1.38, 7.93, 47.85], [1.44, 3.26, 47.82], [-0.84, 2.92, 46.61], [-0.83, 8.13, 46.56], [0.37, 0.78, 46.16], [1.01, 5.51, 45.14], [-0.58, 4.06, 44.86], [-0.56, 6.98, 44.83], [-2.16, 5.52, 44.56], [2.95, 5.51, 43.54], [-0.31, 2.91, 43.14], [-0.3, 8.12, 43.08], [1.87, 3.03, 41.88], [-2.52, 3.11, 41.85], [1.58, 5.4, 40.78], [-2.38, 5.42, 40.72], [-0.38, 6.86, 40.2], [-0.4, 2.56, 39.28], [2.63, 5.7, 39.0], [-3.45, 5.69, 38.95], [-0.42, 8.82, 38.66], [-0.44, 4.54, 37.76], [1.56, 5.97, 37.23], [-2.4, 5.99, 37.17], [-2.75, 3.53, 36.11], [1.77, 3.61, 36.07], [-0.5, 3.29, 34.84], [-0.5, 8.45, 34.83], [0.65, 1.12, 34.44], [1.37, 5.91, 33.31], [-0.22, 4.43, 33.1], [-0.26, 7.32, 33.09], [-1.84, 5.86, 32.86], [3.06, 6.02, 31.43], [0.19, 3.22, 31.42], [-0.21, 8.53, 31.38], [-2.3, 3.99, 30.87]], "largest_force_eV_per_A": 0.076}, "notes_on_the_results": {"warnings": ["Ag₂SiS₃'s bare levels, and so the dipole, are those of its partly filled plane, and may be far from a real surface's. So may the line-up, where the crystals hardly bond."]}, "run_times": ["structure search with the learned potential PET-MAD and D3 (144 atoms): 382 s on 16 vCPUs (AMD EPYC).", "r²SCAN+rVV10 potentials and edges of a bulk crystal in our DFT code, 2 runs (24 atoms): 7 to 13 s each on 16 vCPUs (AMD EPYC).", "HSE06 band edges of a bulk crystal in our DFT code, 2 runs (24 atoms): 12 to 30 s each on 60 vCPUs (AMD EPYC).", "r²SCAN+rVV10 relaxation of a slab in our DFT code, 5 runs (48 to 144 atoms): 91 to 578 s each on 16 vCPUs (Intel Xeon).", "r²SCAN+rVV10 single point of a slab in our DFT code, 5 runs (48 to 144 atoms): 53 to 269 s each on 16 vCPUs (Intel Xeon)."]}